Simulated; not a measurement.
{"series": "Sb clusters on bare RuO₂(110)", "what_changes": "the number of atoms", "about": "These values are gathered from the members' own records, and the series may have further members that aren't given here. A pair of members is compared in the methods that have both. The methods disagree on it if two put it in opposite orders, each by more than any stated margin, and it's otherwise too close to tell if one is within that margin. Signs are counted likewise. A percentage is null where the mean size is within the margin. Agreement between methods doesn't show that they're right.", "quantities": [{"quantity": "heaped less flat, for the whole cluster (positive if flat is lower), in eV", "methods_and_checks": ["Slab DFT in our DFT code, on the lowest flat and heaped clusters that a search with learned potentials and DFT found. Each semilocal method relaxed those, and any hybrid's or VASP's values are single points. A positive binding is a gain. One that breaks or much stretches a bond of the slab counts as reacted, and is used only where no other was found, or where most clusters react. A cluster is heaped if an atom sits on top of others, or stands over 1.2 Å above one and clearly further from the slab, so an upright one counts. Any other is called flat, and can be tilted, puckered or even three-dimensional. Either may be a saddle. This method missed our own marks against measurements. In r²SCAN+rVV10, dimers' binding on metals had a median error of 47% (0.09 eV; always guessing the measured median gives 34%), too strong in 6 of 14, with the right sign in 10 of 11 changes over 0.1 eV. Lone atoms' binding, nearly all on metals, had a median error of 26% (0.53 eV; always guessing the measured median gives 15%), too strong in 21 of 26, with the right sign in 48 of 62 changes over 0.1 eV. Whether the flat cluster of six is the lower gave the observed wetting in 50 of 59 pairs, and wrongly said 'wets' in 9 and 'does not wet' in 0, while guessing that metals alone are wetted gets 50. No nitride, silica or passivated face was among these. The search can miss a form's lowest cluster, and the slab, its mesh or a sheet's cell can be too small. A search of twice the effort from another seed, on 25 random pairs whose surface mostly stays intact, ended over 0.1 eV lower for 8 of 129 structures and as much higher for 1 (by at most 1.2 eV, or 11% of that one's binding against free atoms). It found 6 forms that the first hadn't, and missed 3. With a denser mesh (and a metal one layer thicker) or a wider sheet, the binding per atom of 12 clusters of four against free atoms moved by at most 0.09 eV (2%). Heaped less flat moved by at most 0.11 eV (10% of its mean size), but for one case whose new search missed the lowest heap, by 2.0 eV."], "members": [{"member": "2 atoms", "note": "Its own record lists doubts.", "PBEsol": 2.24}, {"member": "3 atoms", "note": "Its own record lists doubts.", "PBEsol": 1.3, "r²SCAN+rVV10": 1.25, "RPBE": 0.7}, {"member": "4 atoms", "note": "Its own record lists doubts.", "PBEsol": 1.08, "r²SCAN+rVV10": 1.08, "RPBE": 0.71}, {"member": "5 atoms", "note": "Its own record lists doubts.", "PBEsol": 0.77, "r²SCAN+rVV10": 0.72, "RPBE": 0.56}, {"member": "6 atoms", "note": "Its own record lists doubts.", "PBEsol": 0.83, "r²SCAN+rVV10": 1.02, "RPBE": 0.6}], "agreement": {"margin": 0.05, "all methods": {"on_each_member's_sign": {"agree": 4, "disagree": 0}, "on_each_pair's_order": {"agree": 4, "disagree": 0, "too_close_to_tell": 2}}, "r²SCAN+rVV10 against PBEsol": {"on_each_member's_sign": {"agree": 4, "disagree": 0}, "on_each_pair's_order": {"agree": 6, "disagree": 0}, "mean_difference": 0.0225, "mean_absolute_difference_as_percent_of_the_mean_size": 7.3, "mean_absolute_difference_in_changes_between_members_as_percent_of_their_mean_size": 41.8}, "RPBE against PBEsol": {"on_each_member's_sign": {"agree": 4, "disagree": 0}, "on_each_pair's_order": {"agree": 4, "disagree": 0, "too_close_to_tell": 2}, "mean_difference": -0.353, "mean_absolute_difference_as_percent_of_the_mean_size": 35.4, "mean_absolute_difference_in_changes_between_members_as_percent_of_their_mean_size": 71.2}}}, {"quantity": "binding of the last atom, against a lone adatom, in eV", "methods_and_checks": ["Slab DFT in our DFT code, on the lowest flat and heaped clusters that a search with learned potentials and DFT found. Each semilocal method relaxed those, and any hybrid's or VASP's values are single points. A positive binding is a gain. One that breaks or much stretches a bond of the slab counts as reacted, and is used only where no other was found, or where most clusters react. A cluster is heaped if an atom sits on top of others, or stands over 1.2 Å above one and clearly further from the slab, so an upright one counts. Any other is called flat, and can be tilted, puckered or even three-dimensional. Either may be a saddle. This method missed our own marks against measurements. In r²SCAN+rVV10, dimers' binding on metals had a median error of 47% (0.09 eV; always guessing the measured median gives 34%), too strong in 6 of 14, with the right sign in 10 of 11 changes over 0.1 eV. Lone atoms' binding, nearly all on metals, had a median error of 26% (0.53 eV; always guessing the measured median gives 15%), too strong in 21 of 26, with the right sign in 48 of 62 changes over 0.1 eV. Whether the flat cluster of six is the lower gave the observed wetting in 50 of 59 pairs, and wrongly said 'wets' in 9 and 'does not wet' in 0, while guessing that metals alone are wetted gets 50. No nitride, silica or passivated face was among these. The search can miss a form's lowest cluster, and the slab, its mesh or a sheet's cell can be too small. A search of twice the effort from another seed, on 25 random pairs whose surface mostly stays intact, ended over 0.1 eV lower for 8 of 129 structures and as much higher for 1 (by at most 1.2 eV, or 11% of that one's binding against free atoms). It found 6 forms that the first hadn't, and missed 3. With a denser mesh (and a metal one layer thicker) or a wider sheet, the binding per atom of 12 clusters of four against free atoms moved by at most 0.09 eV (2%). Heaped less flat moved by at most 0.11 eV (10% of its mean size), but for one case whose new search missed the lowest heap, by 2.0 eV."], "members": [{"member": "2 atoms", "note": "Its own record lists doubts.", "PBEsol": 0.72, "r²SCAN+rVV10": 0.73, "RPBE": 0.98}, {"member": "3 atoms", "note": "Its own record lists doubts.", "PBEsol": 0.51, "r²SCAN+rVV10": 0.4, "RPBE": 0.34}, {"member": "4 atoms", "note": "Its own record lists doubts.", "PBEsol": 0.5, "r²SCAN+rVV10": 0.4, "RPBE": 0.69}, {"member": "5 atoms", "note": "Its own record lists doubts.", "PBEsol": 0.39, "r²SCAN+rVV10": 0.49, "RPBE": 0.63}, {"member": "6 atoms", "note": "Its own record lists doubts.", "PBEsol": 0.61, "r²SCAN+rVV10": 0.68, "RPBE": 0.43}], "agreement": {"margin": 0.05, "all methods": {"on_each_member's_sign": {"agree": 5, "disagree": 0}, "on_each_pair's_order": {"agree": 4, "disagree": 4, "too_close_to_tell": 2}}, "r²SCAN+rVV10 against PBEsol": {"on_each_member's_sign": {"agree": 5, "disagree": 0}, "on_each_pair's_order": {"agree": 6, "disagree": 2, "too_close_to_tell": 2}, "mean_difference": -0.006, "mean_absolute_difference_as_percent_of_the_mean_size": 14.3, "mean_absolute_difference_in_changes_between_members_as_percent_of_their_mean_size": 76.6}, "RPBE against PBEsol": {"on_each_member's_sign": {"agree": 5, "disagree": 0}, "on_each_pair's_order": {"agree": 6, "disagree": 3, "too_close_to_tell": 1}, "mean_difference": 0.068, "mean_absolute_difference_as_percent_of_the_mean_size": 38.1, "mean_absolute_difference_in_changes_between_members_as_percent_of_their_mean_size": 167.5}}}]}